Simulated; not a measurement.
{"material": "amorphous La₅₁Si₃₄Al₉Sc₆ oxide", "family": "silicate, aluminate and oxynitride glasses", "design": {"Al": 9, "Mg": 0, "Sr": 0, "La": 51, "Y": 0, "Sc": 6, "Ta": 0, "Ti": 0, "nitrogen": 0}, "nominal_atomic_percent": {"La": 19.1, "Si": 12.73, "Al": 3.37, "Sc": 2.25, "O": 62.55}, "method": "One small cell of this glass, which a learned potential quenched from the melt. r²SCAN in the DFT code relaxed the atoms without spin, in a cell whose volume the potential had set, and HSE06 was run on the result. A gap lies between a cell's highest filled and lowest empty levels at Γ, so tail and defect states count. The formation energy is from the elements' crystals and O₂ and N₂ molecules, with no correction. The quench is many orders of magnitude faster than any real melt's, and the glass has no hydrogen or pores, so a deposited film may be denser or lighter. This composition may crystallise or unmix when it is really melted.", "check_against_measurements": "None of these values has been checked against measurements.", "atoms_in_the_cell": {"Al": 3, "La": 16, "O": 52, "Sc": 1, "Si": 11}, "shows_crystalline_order": false, "formation_energy_ev_per_atom": -3.427, "r2scan_gap_ev": 4.498, "hse06_gap_ev": 5.729, "relaxation": {"converged": true, "steps": 7, "energy_change_ev": -0.125, "largest_force_left_ev_per_angstrom": 0.047}, "structure_from_the_learned_potential": {"cubic_cell_side_angstrom": 10.695, "positions_angstrom": {"Al": [[3.969, 3.972, 9.97], [7.572, 2.951, 5.246], [9.603, 4.814, 4.947]], "La": [[4.382, 4.908, 6.698], [8.45, 2.938, 8.474], [0.547, 10.691, 10.087], [7.177, 9.503, 2.996], [0.718, 7.154, 6.521], [6.214, 9.89, 9.881], [1.836, 5.098, 3.225], [0.726, 8.877, 2.693], [9.277, 7.15, 10.269], [0.872, 2.644, 6.411], [3.571, 1.015, 1.782], [7.7, 7.803, 6.159], [5.74, 0.507, 6.286], [6.016, 5.166, 2.94], [3.861, 8.185, 4.763], [2.614, 7.256, 9.695]], "O": [[4.205, 8.894, 0.111], [0.521, 6.127, 9.046], [9.367, 6.287, 5.887], [6.782, 2.617, 6.846], [6.101, 9.236, 4.93], [2.315, 4.611, 10.272], [9.999, 5.715, 3.193], [10.407, 4.775, 0.356], [6.258, 6.239, 7.35], [0.717, 4.657, 5.2], [3.249, 3.095, 5.561], [9.557, 8.473, 7.755], [7.766, 5.096, 9.257], [1.741, 9.318, 5.829], [4.069, 9.484, 6.824], [9.183, 3.435, 6.139], [2.864, 6.48, 7.305], [7.878, 1.208, 4.76], [8.066, 5.774, 1.531], [7.071, 1.734, 9.932], [4.368, 1.057, 4.172], [9.886, 1.848, 0.681], [0.062, 2.972, 2.83], [3.61, 3.273, 2.929], [4.843, 0.61, 8.601], [1.201, 0.588, 1.867], [7.395, 9.972, 7.664], [0.307, 3.447, 8.718], [10.608, 0.947, 5.308], [8.977, 9.496, 4.729], [4.874, 2.907, 0.377], [5.739, 3.302, 4.563], [7.567, 6.993, 3.8], [4.422, 5.923, 4.527], [0.735, 8.555, 0.363], [9.163, 8.079, 2.041], [3.236, 9.29, 2.548], [9.592, 0.455, 2.937], [4.998, 5.338, 9.44], [2.7, 1.111, 10.15], [3.196, 6.81, 1.42], [5.471, 7.948, 2.328], [3.655, 3.004, 8.509], [1.651, 7.24, 4.052], [8.144, 4.153, 3.988], [7.216, 3.174, 1.547], [5.981, 0.676, 1.316], [8.731, 9.581, 9.93], [6.812, 7.478, 9.635], [2.456, 0.812, 7.514], [9.765, 0.558, 8.218], [1.865, 9.166, 8.466]], "Sc": [[9.146, 3.923, 1.792]], "Si": [[3.459, 1.396, 8.745], [0.718, 4.629, 9.764], [2.518, 9.847, 7.138], [9.311, 0.388, 4.6], [10.566, 1.527, 2.106], [8.74, 6.663, 2.734], [6.462, 6.029, 8.975], [4.226, 2.67, 4.329], [8.909, 9.872, 8.306], [4.044, 8.194, 1.586], [6.364, 2.165, 0.618]]}}, "structure_relaxed_by_dft": {"cubic_cell_side_angstrom": 10.695, "positions_angstrom": {"Al": [[3.976, 3.964, 9.944], [7.631, 2.944, 5.292], [9.62, 4.82, 4.956]], "La": [[4.372, 4.881, 6.684], [8.482, 2.945, 8.501], [0.549, 0.002, 10.066], [7.169, 9.477, 2.994], [0.72, 7.13, 6.539], [6.191, 9.895, 9.868], [1.917, 5.142, 3.299], [0.714, 8.905, 2.709], [9.25, 7.133, 10.257], [0.876, 2.616, 6.388], [3.564, 1.01, 1.784], [7.704, 7.795, 6.168], [5.767, 0.531, 6.282], [6.023, 5.102, 2.971], [3.84, 8.19, 4.813], [2.63, 7.264, 9.711]], "O": [[4.162, 8.925, 0.134], [0.537, 6.142, 9.048], [9.345, 6.276, 5.914], [6.831, 2.635, 6.881], [6.098, 9.251, 4.921], [2.332, 4.625, 10.25], [10.005, 5.717, 3.22], [10.401, 4.749, 0.316], [6.239, 6.233, 7.333], [0.743, 4.706, 5.243], [3.179, 3.124, 5.48], [9.537, 8.466, 7.764], [7.754, 5.126, 9.243], [1.788, 9.3, 5.853], [4.107, 9.476, 6.869], [9.25, 3.403, 6.117], [2.898, 6.504, 7.254], [7.89, 1.19, 4.803], [8.072, 5.747, 1.542], [7.095, 1.709, 9.935], [4.332, 1.063, 4.171], [9.88, 1.859, 0.664], [0.004, 2.953, 2.843], [3.68, 3.286, 2.885], [4.859, 0.652, 8.611], [1.173, 0.588, 1.874], [7.385, 9.98, 7.659], [0.347, 3.461, 8.688], [10.634, 0.927, 5.243], [8.997, 9.482, 4.716], [4.885, 2.902, 0.344], [5.71, 3.296, 4.627], [7.569, 6.988, 3.798], [4.353, 5.891, 4.486], [0.73, 8.564, 0.369], [9.175, 8.046, 2.035], [3.23, 9.304, 2.584], [9.539, 0.447, 2.905], [4.978, 5.351, 9.434], [2.698, 1.145, 10.15], [3.165, 6.843, 1.458], [5.47, 7.958, 2.293], [3.646, 3.015, 8.471], [1.651, 7.269, 4.089], [8.122, 4.167, 4.03], [7.226, 3.147, 1.543], [5.95, 0.678, 1.304], [8.704, 9.569, 9.934], [6.756, 7.486, 9.628], [2.474, 0.806, 7.512], [9.759, 0.537, 8.214], [1.882, 9.167, 8.488]], "Sc": [[9.16, 3.91, 1.75]], "Si": [[3.458, 1.41, 8.745], [0.734, 4.633, 9.738], [2.551, 9.835, 7.165], [9.31, 0.379, 4.581], [10.533, 1.522, 2.095], [8.744, 6.64, 2.736], [6.439, 6.038, 8.955], [4.212, 2.674, 4.31], [8.891, 9.866, 8.314], [4.027, 8.218, 1.606], [6.37, 2.152, 0.601]]}}, "run_times": ["a learned potential's quench at 7 K/ps in LAMMPS, 4 melts to a run, 4 runs (398 to 403 atoms): 2,871 to 3,697 s each on 4 vCPUs (AMD EPYC).", "a learned potential's quench of 6 small cells in LAMMPS (80 atoms): 214 s on 4 vCPUs (AMD EPYC).", "r²SCAN relaxation, 6 runs (80 to 83 atoms): 32 to 188 s each on 16 vCPUs (AMD EPYC, Intel Xeon).", "r²SCAN single point, 6 runs (80 to 83 atoms): 8 to 21 s each on 16 vCPUs (AMD EPYC, Intel Xeon).", "HSE06 single point, 6 runs (80 to 83 atoms): 17 to 57 s each on 16 vCPUs (AMD EPYC, Intel Xeon)."]}